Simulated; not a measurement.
{"material": "Pnma MoO₃(100) on P-3m1 CaZn₂P₂(10-11)", "family": "junctions of semiconductors and insulators", "design": {"substrate": "CaZn2P2", "film": "MoO3", "fit": 1}, "method": "One abrupt interface between two stoichiometric slabs in vacuum, at 0 K, with the film strained to the substrate. Indices are on the axes of each space group's standard setting. Each crystal was relaxed beforehand in r²SCAN+rVV10 in VASP. The learned potential PET-MAD ranked its faces and endings, and with D3 chose the arrangement, and but for magnetic metals and some other magnets set the film's thinning and inner displacements and each slab's far face, which DFT holds as they are. r²SCAN+rVV10 in our DFT code (PAW, 480 eV, dipole correction) relaxed up to 6 Å on each side of the interface, and the same atoms of each slab alone, for up to three pairs of endings. The values are those of the pair with the highest work of separation less the cost of its two cuts, which is the potential's less what the bare slabs gain in DFT. Band edges are those of the unstrained bulk crystals in HSE06, plus any spin–orbit shift from r²SCAN in VASP, lined up by the atoms' potentials in each slab's middle, and followed to the interface along any field there.", "check_against_measurements": {"summary": "The valence offsets were compared with published measurements on 103 pairs, whatever face was measured, and the conduction offsets on 40, many of them derived from measured gaps. They were 0.91 and 0.93 eV off (root mean square). Half of the valence offsets were within 0.38 eV, but 19 missed by over 1 eV, and the worst by 3.9 eV. Sorted afterwards, those with a face that is said to be made neutral by a partly filled plane, or with a warning of a field, did no better than predicting no change, and those with a gap of over 6 eV were about 1.2 eV off. The work and the dipole are unchecked. About a fifth of the library was added after this comparison: most of its magnets, ordered alloys and semimetals, every crystal of over 24 atoms, and those with Pr, Nd or a noble gas.", "properties": {"valence offset": {"bar": "missed, with a mean error in a change of 0.92 eV, against a bar of 0.35 and 1.76 for predicting no change", "least_change_taken_as_resolved": "0.95 eV"}, "conduction offset": {"bar": "missed, with a mean error in a change of 0.70 eV, against a bar of 0.35 and 1.42 for predicting no change", "least_change_taken_as_resolved": "0.95 eV"}}}, "warnings": ["Nothing tests how far the two crystals would react in time, or whether this interface could be grown. Other faces, endings or oxygen contents can give very different values."], "caution": "Some of these results are doubtful; see the notes after them.", "substrate": {"formula": "CaZn2P2", "space_group": "P-3m1", "lattice_lengths_A": [4.004, 4.004, 6.79], "face": "(10-11)", "cells_in_the_ending": 1, "outer_planes_before_relaxing": "Zn, CaP at 0.8 Å, P at 1.1 Å, Zn at 1.9 Å", "on_the_relaxed_bare_face": "each element's outermost atom lies at a depth of 0.0 Å for Zn, 0.1 Å for P and 0.4 Å for Ca", "hse06_gap_eV": 1.5, "r2scan_rvv10_gap_without_spin_orbit_coupling_eV": 1.08, "spin_orbit_coupling_included": true, "bare_ionisation_energy_eV": 4.21, "bare_electron_affinity_eV": 2.71}, "film": {"formula": "MoO3", "space_group": "Pnma", "lattice_lengths_A": [13.616, 3.687, 3.901], "face": "(100)", "cells_in_the_ending": 1, "outer_planes_before_relaxing": "O, MoO at 1.8 Å, O at 2.2 Å", "on_the_relaxed_bare_face": "each element's outermost atom lies at a depth of 0.0 Å for O and 1.6 Å for Mo", "note": "The lattice lengths are the unstrained crystal's, and the bare levels the strained film's.", "hse06_gap_eV": 3.2, "r2scan_rvv10_gap_without_spin_orbit_coupling_eV": 2.25, "spin_orbit_coupling_included": true, "bare_ionisation_energy_eV": 9.56, "bare_electron_affinity_eV": 6.35}, "fit": "4 cells of MoO₃(100) on 2 of CaZn₂P₂(10-11), with [001] along [1-210], in 61.1 Å² and 176 atoms; the film is strained by +3.4% and +2.6% in the plane and −3.2% along its normal", "values": {"valence_offset_eV": -3.05, "conduction_offset_eV": -1.34, "work_of_separation_J_per_m2": 0.75, "shortest_distance_across_A": 2.06, "interface_dipole_eV": 2.3, "alignment": "staggered (type II), with the lower conduction edge in MoO₃ and the higher valence edge in CaZn₂P₂"}, "standard_errors": {"valence_offset_eV": 0.2, "conduction_offset_eV": 0.2, "interface_dipole_eV": 0.2}, "definitions": {"valence_offset_eV": "The film's valence edge less the substrate's.", "conduction_offset_eV": "The film's conduction edge less the substrate's.", "work_of_separation_J_per_m2": "The energy to part the interface into two relaxed slabs, with the film still strained.", "shortest_distance_across_A": "The shortest distance between an atom of the substrate and one of the film.", "interface_dipole_eV": "How far joining raises the film's levels against the substrate's, from where a common vacuum level puts them.", "standard_errors": "Rough allowances for tied endings, a field in a slab, charge in r²SCAN's bands or a semimetal's gap on the k-mesh. They aren't statistical, and leave out the method's own error."}, "search": ["the learned potential PET-MAD, with D3's dispersion, relaxed 32 placings, and has a work of separation of 0.98 J/m² for this one", "CaZn₂P₂ ends, before relaxing and in one cell of its face, in Zn, CaP at 0.8 Å, P at 1.1 Å, Zn at 1.9 Å", "MoO₃ ends, before relaxing and in one cell of its face, in O, MoO at 1.8 Å, O at 2.2 Å"], "other_endings": [], "bonding": "shortest distance across 2.06 Å (O–Zn, the film's atom first); contacts within 1.17 times their covalent radii and 0.7 Å of both atoms' shortest: O–Zn 3.3 per nm² at 2.06–2.07 Å, O–Ca 3.3 per nm² at 2.34–2.35 Å", "structure": {"cell_A": [[4.004, 0.0, 0.0], [0.0, 15.248, 0.0], [0.0, 0.0, 57.6]], "symbols": "Zn P Ca P Zn Zn P Ca P Zn Zn P Ca P Zn Zn P Ca P Zn Zn P Ca P Zn Zn P Ca P Zn Zn P Ca P Zn Zn P Ca P Zn Zn P Ca P Zn Zn P Ca P Zn Zn P Ca P Zn Zn P Ca P Zn Zn P Ca P Zn Zn P Ca P Zn Zn P Ca P Zn Zn P Ca P Zn O Mo O O O O Mo O O Mo O O O O Mo O O Mo O O O O Mo O O Mo O O O O Mo O O Mo O O O O Mo O O Mo O O O O Mo O O Mo O O O O Mo O O Mo O O O O Mo O O Mo O O O O Mo O O Mo O O O O Mo O O Mo O O O O Mo O O Mo O O O O Mo O", "substrate_atoms": 80, "positions_from_the_learned_potential_A": [[2.0, 0.92, 6.9], [4.0, 2.11, 7.06], [2.0, 4.2, 7.34], [4.0, 6.28, 7.48], [2.0, 7.33, 8.35], [0.0, 2.48, 9.47], [2.0, 3.66, 10.19], [4.0, 5.78, 10.42], [4.0, 0.27, 10.67], [2.0, 1.43, 11.33], [2.0, 4.09, 12.57], [0.0, 5.25, 13.28], [2.0, 7.36, 13.49], [2.0, 1.86, 13.71], [0.0, 3.01, 14.42], [-0.0, 5.67, 15.66], [2.0, 6.82, 16.37], [2.0, 1.32, 16.58], [-0.0, 3.43, 16.8], [2.0, 4.59, 17.51], [2.0, 7.25, 18.75], [2.0, 0.78, 19.45], [0.0, 2.89, 19.67], [2.0, 5.01, 19.89], [0.0, 6.16, 20.6], [2.0, 1.2, 21.83], [0.0, 2.35, 22.54], [2.0, 4.47, 22.76], [4.0, 6.59, 22.98], [0.0, 0.12, 23.68], [0.01, 2.75, 24.95], [2.02, 3.93, 25.55], [0.03, 6.03, 25.88], [3.95, 0.54, 26.06], [1.94, 1.68, 26.8], [2.02, 4.4, 27.94], [0.04, 5.51, 28.68], [3.91, 15.19, 29.29], [1.87, 2.13, 29.11], [3.88, 3.32, 29.64], [4.0, 8.54, 6.9], [2.0, 9.73, 7.06], [4.0, 11.82, 7.34], [2.0, 13.91, 7.48], [4.0, 14.96, 8.35], [2.0, 10.1, 9.47], [4.0, 11.28, 10.19], [2.0, 13.41, 10.42], [2.0, 7.89, 10.67], [0.0, 9.06, 11.33], [-0.0, 11.72, 12.57], [2.0, 12.87, 13.28], [0.0, 14.99, 13.49], [-0.0, 9.48, 13.71], [2.0, 10.63, 14.42], [2.0, 13.3, 15.66], [0.0, 14.45, 16.37], [0.0, 8.94, 16.58], [2.0, 11.06, 16.8], [0.0, 12.21, 17.51], [4.0, 14.87, 18.75], [0.0, 8.4, 19.45], [2.0, 10.52, 19.67], [4.0, 12.63, 19.89], [2.0, 13.79, 20.6], [4.0, 8.82, 21.83], [2.0, 9.98, 22.54], [-0.0, 12.09, 22.76], [2.0, 14.21, 22.98], [2.0, 7.74, 23.68], [2.0, 10.38, 24.95], [3.99, 11.56, 25.55], [1.98, 13.67, 25.88], [2.06, 8.16, 26.06], [0.07, 9.31, 26.78], [4.0, 12.03, 27.93], [1.97, 13.15, 28.68], [2.1, 7.56, 29.24], [0.14, 9.76, 29.09], [2.14, 10.95, 29.6], [3.16, 1.8, 50.7], [3.4, 1.8, 49.05], [1.12, 1.8, 48.89], [3.1, 3.71, 48.57], [3.01, 1.8, 46.79], [0.99, 3.71, 46.5], [2.72, 3.71, 46.32], [2.94, 3.71, 44.66], [0.94, 1.81, 44.11], [0.72, 1.81, 42.45], [3.0, 1.77, 42.28], [1.02, 3.7, 41.97], [1.09, 1.82, 40.2], [3.11, 3.75, 39.9], [1.39, 3.7, 39.72], [1.17, 3.7, 38.06], [3.17, 1.79, 37.52], [3.4, 1.78, 35.87], [1.13, 1.78, 35.67], [3.12, 3.7, 35.32], [3.03, 1.78, 33.6], [1.05, 3.7, 33.28], [2.77, 3.71, 33.2], [3.14, 3.69, 31.52], [3.16, 5.62, 50.7], [3.4, 5.61, 49.05], [1.12, 5.61, 48.89], [3.1, 7.52, 48.57], [3.01, 5.61, 46.79], [0.99, 7.52, 46.5], [2.72, 7.52, 46.32], [2.94, 7.52, 44.66], [0.94, 5.62, 44.11], [0.72, 5.62, 42.45], [3.0, 5.58, 42.28], [1.02, 7.52, 41.97], [1.09, 5.63, 40.2], [3.11, 7.57, 39.9], [1.39, 7.51, 39.72], [1.17, 7.51, 38.06], [3.17, 5.61, 37.52], [3.39, 5.62, 35.87], [1.12, 5.61, 35.67], [3.07, 7.51, 35.33], [3.0, 5.62, 33.6], [0.93, 7.51, 33.29], [2.65, 7.52, 33.17], [2.88, 7.51, 31.47], [3.16, 9.43, 50.7], [3.4, 9.42, 49.05], [1.12, 9.42, 48.89], [3.1, 11.33, 48.57], [3.01, 9.43, 46.79], [0.99, 11.33, 46.5], [2.72, 11.34, 46.32], [2.94, 11.33, 44.66], [0.94, 9.43, 44.11], [0.72, 9.43, 42.45], [3.0, 9.4, 42.28], [1.02, 11.33, 41.97], [1.09, 9.44, 40.2], [3.11, 11.38, 39.9], [1.39, 11.32, 39.72], [1.17, 11.32, 38.06], [3.17, 9.42, 37.52], [3.37, 9.41, 35.87], [1.1, 9.41, 35.66], [3.06, 11.32, 35.34], [2.95, 9.41, 33.59], [0.89, 11.32, 33.32], [2.61, 11.33, 33.21], [2.82, 11.32, 31.5], [3.16, 13.24, 50.7], [3.4, 13.23, 49.05], [1.12, 13.24, 48.89], [3.1, 15.14, 48.57], [3.01, 13.24, 46.79], [0.99, 15.14, 46.5], [2.72, 15.15, 46.32], [2.94, 15.15, 44.66], [0.94, 13.24, 44.11], [0.72, 13.24, 42.45], [3.0, 13.21, 42.28], [1.02, 15.14, 41.97], [1.09, 13.25, 40.2], [3.11, 15.19, 39.9], [1.39, 15.14, 39.72], [1.17, 15.13, 38.06], [3.17, 13.23, 37.52], [3.38, 13.22, 35.87], [1.11, 13.22, 35.67], [3.1, 15.13, 35.32], [2.98, 13.22, 33.6], [1.01, 15.14, 33.26], [2.74, 15.14, 33.17], [3.06, 15.12, 31.48]], "relaxed_positions_A": [[2.0, 0.92, 6.9], [4.0, 2.11, 7.06], [2.0, 4.2, 7.34], [4.0, 6.28, 7.48], [2.0, 7.33, 8.35], [0.0, 2.48, 9.47], [2.0, 3.66, 10.19], [4.0, 5.78, 10.42], [4.0, 0.27, 10.67], [2.0, 1.43, 11.33], [2.0, 4.09, 12.57], [0.0, 5.25, 13.28], [2.0, 7.36, 13.49], [2.0, 1.86, 13.71], [0.0, 3.01, 14.42], [0.0, 5.67, 15.66], [2.0, 6.82, 16.37], [2.0, 1.32, 16.58], [0.0, 3.43, 16.8], [2.0, 4.59, 17.51], [2.0, 7.25, 18.75], [2.0, 0.78, 19.45], [0.0, 2.89, 19.67], [2.0, 5.01, 19.89], [0.0, 6.16, 20.6], [2.0, 1.2, 21.83], [0.0, 2.35, 22.54], [2.0, 4.47, 22.76], [4.0, 6.59, 22.98], [0.0, 0.12, 23.68], [0.0, 2.75, 24.94], [2.02, 3.92, 25.57], [0.03, 6.05, 25.87], [3.95, 0.54, 26.07], [1.94, 1.67, 26.81], [2.02, 4.41, 27.94], [0.05, 5.52, 28.7], [3.91, 15.21, 29.27], [1.88, 2.13, 29.12], [3.89, 3.32, 29.64], [4.0, 8.54, 6.9], [2.0, 9.73, 7.06], [4.0, 11.82, 7.34], [2.0, 13.91, 7.48], [4.0, 14.96, 8.35], [2.0, 10.1, 9.47], [4.0, 11.28, 10.19], [2.0, 13.41, 10.42], [2.0, 7.89, 10.67], [0.0, 9.06, 11.33], [0.0, 11.72, 12.57], [2.0, 12.87, 13.28], [0.0, 14.99, 13.49], [0.0, 9.48, 13.71], [2.0, 10.63, 14.42], [2.0, 13.3, 15.66], [0.0, 14.45, 16.37], [0.0, 8.94, 16.58], [2.0, 11.06, 16.8], [0.0, 12.21, 17.51], [4.0, 14.87, 18.75], [0.0, 8.4, 19.45], [2.0, 10.52, 19.67], [4.0, 12.63, 19.89], [2.0, 13.79, 20.6], [4.0, 8.82, 21.83], [2.0, 9.98, 22.54], [0.0, 12.09, 22.76], [2.0, 14.21, 22.98], [2.0, 7.74, 23.68], [2.0, 10.38, 24.94], [3.99, 11.55, 25.58], [1.98, 13.67, 25.87], [2.05, 8.16, 26.07], [0.06, 9.29, 26.81], [3.99, 12.04, 27.94], [1.96, 13.15, 28.7], [2.1, 7.58, 29.23], [0.13, 9.75, 29.12], [2.12, 10.94, 29.6], [3.15, 1.83, 50.7], [3.39, 1.82, 49.05], [1.11, 1.82, 48.89], [3.09, 3.73, 48.57], [3.0, 1.83, 46.8], [0.98, 3.73, 46.5], [2.71, 3.73, 46.32], [2.93, 3.73, 44.66], [0.93, 1.83, 44.11], [0.7, 1.83, 42.45], [2.99, 1.8, 42.28], [1.01, 3.73, 41.98], [1.07, 1.84, 40.2], [3.1, 3.78, 39.9], [1.38, 3.72, 39.73], [1.15, 3.72, 38.06], [3.15, 1.82, 37.52], [3.38, 1.81, 35.87], [1.11, 1.81, 35.7], [3.14, 3.74, 35.36], [2.96, 1.8, 33.61], [1.05, 3.76, 33.3], [2.84, 3.72, 33.19], [3.12, 3.71, 31.51], [3.15, 5.64, 50.7], [3.39, 5.63, 49.05], [1.11, 5.64, 48.89], [3.09, 7.54, 48.57], [3.0, 5.64, 46.8], [0.98, 7.54, 46.5], [2.71, 7.55, 46.32], [2.93, 7.54, 44.66], [0.93, 5.64, 44.11], [0.7, 5.64, 42.45], [2.99, 5.61, 42.28], [1.01, 7.54, 41.98], [1.07, 5.65, 40.2], [3.1, 7.59, 39.9], [1.38, 7.54, 39.73], [1.15, 7.53, 38.06], [3.15, 5.63, 37.52], [3.39, 5.64, 35.87], [1.11, 5.66, 35.7], [3.07, 7.55, 35.37], [2.94, 5.7, 33.64], [0.9, 7.57, 33.3], [2.63, 7.54, 33.17], [2.82, 7.52, 31.46], [3.15, 9.45, 50.7], [3.39, 9.44, 49.05], [1.11, 9.45, 48.89], [3.09, 11.36, 48.57], [3.0, 9.45, 46.8], [0.98, 11.36, 46.5], [2.71, 11.36, 46.32], [2.93, 11.36, 44.66], [0.93, 9.46, 44.11], [0.7, 9.45, 42.45], [2.99, 9.42, 42.28], [1.01, 11.35, 41.98], [1.07, 9.46, 40.2], [3.1, 11.4, 39.9], [1.38, 11.35, 39.73], [1.15, 11.35, 38.06], [3.15, 9.44, 37.52], [3.38, 9.44, 35.87], [1.1, 9.44, 35.69], [3.07, 11.33, 35.38], [2.92, 9.44, 33.64], [0.89, 11.31, 33.34], [2.61, 11.35, 33.21], [2.82, 11.36, 31.51], [3.15, 13.26, 50.7], [3.39, 13.26, 49.05], [1.11, 13.26, 48.89], [3.09, 15.17, 48.57], [3.0, 13.26, 46.8], [0.98, 15.17, 46.5], [2.71, 15.17, 46.32], [2.93, 15.17, 44.66], [0.93, 13.27, 44.11], [0.7, 13.27, 42.45], [2.99, 13.23, 42.28], [1.01, 15.16, 41.98], [1.07, 13.28, 40.2], [3.1, 15.21, 39.9], [1.38, 15.16, 39.73], [1.15, 15.16, 38.06], [3.15, 13.25, 37.52], [3.39, 13.25, 35.87], [1.11, 13.23, 35.7], [3.13, 15.14, 35.35], [2.94, 13.2, 33.65], [1.04, 15.12, 33.26], [2.82, 15.17, 33.15], [3.07, 15.15, 31.46]], "largest_force_eV_per_A": 0.056}, "notes_on_the_results": {"warnings": ["In r²SCAN's narrower gaps the two crystals' bands overlap, so charge that passes between them may make the offsets too small."]}, "run_times": ["structure search with the learned potential PET-MAD and D3 (176 atoms): 544 s on 16 vCPUs (AMD EPYC).", "r²SCAN+rVV10 potentials and edges of a bulk crystal in our DFT code, 2 runs (5 to 16 atoms): 6 s each on 16 vCPUs (AMD EPYC).", "HSE06 band edges of a bulk crystal in our DFT code, 2 runs (5 to 16 atoms): 8 to 13 s each on 16 vCPUs (AMD EPYC, Intel Xeon).", "r²SCAN+rVV10 relaxation of a slab in our DFT code, 3 runs (80 to 176 atoms): 99 to 1,883 s each on 16 vCPUs (AMD EPYC, Intel Xeon).", "r²SCAN+rVV10 single point of a slab in our DFT code, 3 runs (80 to 176 atoms): 52 to 265 s each on 16 vCPUs (AMD EPYC)."]}